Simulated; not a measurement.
{"formula": "ZrV3S6", "space_group": "P6_322", "property": "plasma frequency and Fermi velocity", "method": {"name": "r²SCAN", "program": "The DFT code and BoltzTraP2 26.3.1", "known_error": "In our tests on 28 metals, its plasma frequencies missed the measured ones by 13% in the median and were mostly too high, most of all in the magnets Fe and FeSn, at 1.7 and 2.6 times the measured."}, "notes": ["BoltzTraP2 interpolated the bands from 2200 irreducible k-points. The sums over the Fermi surface are at 300 K, without spin–orbit coupling. The plasma frequency is Drude's, unscreened. All electrons are taken to have one mean free path λ, which isn't calculated. Correlations that make electrons heavier are left out.", "These are the figures of the magnetic order that is given, and can change much with that order.", "The remaining notes are on the crystal's structure and ground state.", "Without a U, r²SCAN can turn an insulating sulfide or selenide with moments into a metal, as r²SCAN did GaV₄S₈ in our tests, though most such metals had no gap in HSE06 either.", "r²SCAN can give a metal moments that are too large, or that the real one lacks, and can choose the wrong order."], "values": {"plasma_frequency_eV": 0.53, "rms_fermi_velocity_1e5_m_per_s": 0.74, "resistivity_times_mean_free_path_1e-16_ohm_m2": 145, "lowest_plasma_frequency_eV": 0.48, "highest_plasma_frequency_eV": 0.6, "resistivity_times_mean_free_path_along_best_axis_1e-16_ohm_m2": 115, "resistivity_times_mean_free_path_along_worst_axis_1e-16_ohm_m2": 168, "spin_polarisation_of_current_percent": 100}, "structure": {"cell": {"a": 5.767, "c": 12.587}, "sites": [["Zr", "2c", "1/3", "2/3", 0.25], ["V", "2a", 0, 0, 0], ["V", "4f", "1/3", "2/3", 0.5008], ["S", "12i", -0.0001, 0.3338, 0.1166]], "relaxed_in": "r²SCAN", "starting_structure": "a guess, made by putting other elements into a known structure and scaling its cell"}, "ground_state": {"method": "r²SCAN", "program": "dft", "energy_above_hull_meV_per_atom": 166, "magnetic_order": "ferrimagnetic"}, "notes_on_the_results": {"notes": ["The plasma frequency is 0.48 eV in the ab plane and 0.60 along c, with a root mean square of 0.53.", "The resistivity times λ is 168 × 10⁻¹⁶ Ω m² in the ab plane and 115 along c, with a harmonic mean of 145.", "The mean plasma frequency is 0.53 eV for the majority spin and 0.01 eV for the minority spin, which add in squares. In these sums the two spins have 0.34 and 0.00 states per eV and atom. With one relaxation time, the current's spin polarisation is 100%, in favour of the majority spin."]}, "run_times": {"this_property": ["r²SCAN single point with band energies, 16 runs (20 atoms, 400 k-points, spin-polarised): from 34 s (bands at 30 k-points) to 2.7 min (bands at 320 k-points) on 16 vCPUs (AMD EPYC), summing to 28 min.", "BoltzTraP2, band interpolation and Boltzmann transport, 6 runs (20 atoms, 16 bands): from 4 s (76 irreducible k-points) to 57 s (2,200 irreducible k-points) on 4 vCPUs (AMD EPYC), summing to 88 s.", "Together these used 7.7 vCPU-hours."]}}